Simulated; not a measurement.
{"formula": "LaNiRhGe2", "space_group": "P4/nmm", "property": "orbital make-up of the electronic states", "method": {"name": "r²SCAN, with Löwdin's projections of the states", "program": "our DFT code", "known_error": "In our tests on 61 crystals, our DFT code and VASP agreed within 0.05 eV on a centre and 1 point on a share nine times in ten, but another choice of orbitals often changes a share by 10 to 60% of itself, and typically moves a centre by 0.1 eV, or by 0.3 for an early metal's d and 0.7 for a metal's p."}, "notes": ["Our DFT code projects the states on free atoms' orbitals, made orthogonal by Löwdin's method, and our own script averages over energy, so counts and shares are approximate.", "A shell's centre is the mean energy of the middle 80% of its filled states, over all its element's atoms, and its marks are the means around their 10% and 90% points. Its count includes its share of the bonds, so a formally empty shell has one too.", "Energies are from the Fermi level, and states are counted down to −12 eV, or −17 for La 5d, Ge 4s and Ge 4p. A shell may have gaps between its marks, so its centre is a mean and needn't be a level. Weight in a distant band can pull a mark far out, and the centre too.", "Densities of states are of both spins, and are converged to about 5%, except beside narrow peaks and in dips. Those at the Fermi level are averaged over about 0.1 eV, so beside a steep edge they take in its tail.", "The rest of the states lies in shells that aren't named, such as most elements' outer s, or in no orbital, as between the atoms. Most metals' empty p shells aren't projected on, so their neighbours' counts and shares take in part of that weight.", "The d shell of La is wide enough to take in part of the neighbours' states, so its weight in the filled states and at the Fermi level can be too high.", "The f shell of La is empty in the free atom, so its count is mixed in from other states, and its weight in the filled states and at the Fermi level depends much on the projection."], "values": {"filled_shells": {"La 5d": {"electrons_per_atom": 2.2, "centre_eV": -2.91, "lower_mark_eV": -8.4, "upper_mark_eV": -0.4}, "La 4f": {"electrons_per_atom": 0.2, "centre_eV": -1.98, "lower_mark_eV": -5.3, "upper_mark_eV": -0.4}, "Ni 3d": {"electrons_per_atom": 8.9, "centre_eV": -2.09, "lower_mark_eV": -3.4, "upper_mark_eV": -1.1}, "Rh 4d": {"electrons_per_atom": 8.3, "centre_eV": -2.84, "lower_mark_eV": -4.7, "upper_mark_eV": -1.4}, "Ge 4s": {"electrons_per_atom": 1.4, "centre_eV": -8.97, "lower_mark_eV": -10.5, "upper_mark_eV": -4.3}, "Ge 4p": {"electrons_per_atom": 2.8, "centre_eV": -3.34, "lower_mark_eV": -6.5, "upper_mark_eV": -0.8}}, "states_at_the_fermi_level_per_eV_per_atom": 0.38, "mean_states_per_eV_per_atom_in_ranges_from_the_fermi_level": {"−1.5 to 0 eV": 0.65, "−0.3 to 0 eV": 0.38, "0 to 0.3 eV": 0.46, "0 to 1.5 eV": 0.49}, "shares_at_the_fermi_level_percent": {"La 5d": 27, "Ge 4p": 26, "Ni 3d": 21, "Rh 4d": 16, "Ge 4s": 3, "La 4f": 3, "the rest": 5}, "states_at_the_fermi_level_per_eV_per_atom_of_its_element": {"La 5d": 0.5, "La 4f": 0.054, "Ni 3d": 0.39, "Rh 4d": 0.3, "Ge 4s": 0.032, "Ge 4p": 0.24}}, "structure": {"origin_choice": 2, "cell": {"a": 4.211, "c": 9.961}, "sites": [["La", "2c", 0.25, 0.25, 0.2605], ["Ni", "2c", 0.25, 0.25, 0.6209], ["Rh", "2a", 0.75, 0.25, 0], ["Ge", "2b", 0.75, 0.25, 0.5], ["Ge", "2c", 0.25, 0.25, 0.866]], "relaxed_in": "r²SCAN", "starting_structure": "a guess, made by putting other elements into another crystal's structure, and relaxing or resizing it with learned potentials"}, "ground_state": {"method": "r²SCAN", "program": "our DFT code", "energy_above_hull_meV_per_atom": 0, "magnetic_order": "none"}, "notes_on_the_results": {"notes": ["Within 1.5 eV of the Fermi level the density of states, per eV and atom and averaged over about 0.1 eV, is highest (0.95) at −1.35 eV. Within 1.5 eV of the Fermi level it is lowest (0.37) at −0.15 eV."]}, "run_times": {"this_property": ["Our DFT code, r²SCAN single point with density of states (10 atoms, 324 k-points, 1,792-point k-mesh for the density of states): 20 s on 16 vCPUs (AMD EPYC)."]}}